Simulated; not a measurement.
{"film": "amorphous In–Zn oxide (In:Zn = 2:1)", "defect": "an added H₂ molecule", "series": "H₂ molecules in amorphous In–Zn oxide (In:Zn = 2:1), from site to site", "method": "Plane-wave PAW DFT in our DFT code, at the one k-point (¼, ¼, ¼) and at the film's own fixed lattice. r²SCAN found the structures, with the middle of a smooth cutoff at 330 eV in the searches and then at 540 eV. HSE06, DD-PBE0 and HISS are single points at those structures, at 510 eV. DD-PBE0 has 1/ε∞ = 0.246 of exact exchange, by the film's calculated ε∞, and HISS is a double range-separated hybrid. An even number of electrons was relaxed without spin, and then tested for a lower magnetic state in r²SCAN, but in the hybrids only at saddles with a narrow gap. \"HSE06, relaxed\" is no single point, but has each structure converged again in HSE06. At each charge DFT relaxed starting structures about the site, and for a full shell that stayed there a learned potential proposed more. The lowest form at the site was taken, which needn't be the lowest in the cell. Where hops were searched, it then settled, step by step, into any lower minimum that it reaches with its electrons kept, either over less than 0.2 eV or, if that minimum is no hop away, by a way no higher than its lowest hop. Values are for the settled form unless they say otherwise. Only intact H₂ was searched, and a split pair may lie lower. Its turning is treated as a harmonic vibration, which is crude in a wide void. A hop moves an O or H by over 1.5 Å to another site, or changes what an H is bonded to. It keeps any trapped electrons at every minimum and saddle on its way, and in r²SCAN has a barrier back of at least 0.15 eV. Its barrier is r²SCAN's highest saddle over the start, with no zero-point energy or correction for images. Where it has several, those within 0.1 eV of that one were tested too, and some lower ones, as where its prefactor is large. Its rate adds the waiting time over any of them that lengthens the wait by a quarter or more in some method. An untested one may still be the slowest. A rate is along that one way, and counts no time in any minimum but the start. A hop's end may fall further. A single hop may be undone, so these aren't the activation energies of diffusion. Climbing-image nudged elastic bands (NEBs) ran towards the likeliest neighbouring minima. A saddle was sought at each hump, and any that converged was relaxed down both sides, until saddles, or NEBs with no hump, joined the two ends, or a few rounds had run. The lowest hops found are given, with each sort of end in turn. Rates are from harmonic transition-state theory with quantum modes and no thermal expansion, times Skodje and Truhlar's tunnelling factor for a parabolic barrier. A prefactor is one saddle's rate divided by exp(−barrier/kT), so it includes the zero-point energy, which the barrier leaves out. Every method's rate has r²SCAN's prefactor, in which any other mode within 15 cm⁻¹ of zero counts as 15. The modes are the whole cell's, at the lower cutoff. Structures and charges are r²SCAN's. In, Ga and Zn count as bonded to O within 2.65, 2.35 and 2.5 Å, and to H within 2.45, 2.2 and 2.25. A bond to O is broken or made if it passes that by 0.15 Å on both sides. Coordinates are in Å from the O, the vacant site, the H or the middle of two H.", "film's_making": "The film is modelled by 8 cubic, periodic and stoichiometric cells of 168 atoms, with no surface and no hydrogen of their own. A learned potential cooled each from a melt, at 30 K/ps from 1,900 to 700 K, at no pressure. Most compositions were cooled more slowly, but those like this one then tend to crystallise. r²SCAN relaxed the cells to zero pressure, though a cube keeps a shear stress of about 1 GPa, and aged them: it put a vacancy (neutral, and +2) or a proton at each O, or a hydride beside each metal atom, relaxed, undid that and relaxed again, and kept any form that was over 0.04 eV lower with no O–O or metal–metal bond. A wider search can still find lower ones. A sputtered or ALD film isn't made so, and its structure may differ.", "known_errors": "At 34 sites r²SCAN's search was repeated with twice the effort and another seed. Of their 50 lowest barriers, 37 stayed within 0.05 eV. The rest moved by a median of 24%, and three several-fold, mostly as the defect began in another form. At the full cutoff and with opposite finite differences, 12 hops' r²SCAN prefactors moved by 0.08 of a decade (root mean square; 20%), but the harmonic approximation itself wasn't tested. Converged again in cells eight times as large, in r²SCAN at the lower cutoff, 61 barriers moved by 0.10 eV (root mean square; 12% of their mean), and most where the defect rearranges the film widely. Nine more had saddles whose filled level lay over r²SCAN's conduction edge or within 0.3 eV of it, and at least four of those ionised. Even with their electrons kept at the defect, the nine fell by 25% on average (17% in HSE06 at those structures), and two by over 75%. At the same structures, 31 r²SCAN barriers differed in VASP by 0.05 eV (root mean square; 6%). Against the RPA at the same structures, 36 barriers of defects with H were on average 12% lower in r²SCAN, and 7 to 8% in HSE06 and DD-PBE0, while HISS's scattered by 12%. For 24 of bare vacancies, the root mean square difference was 5% in HSE06 and DD-PBE0, 10% in r²SCAN and 14% in HISS.", "lab_check": "We found no measured barrier or rate that is known to be this defect's, so these values are unchecked. Models of films' anneals and transistors' drift that were built on like calculations have missed their tests against measurements.", "cell": {"atoms": "In48 Zn24 O96", "side_Å": 13.01, "film's_density_g/cm³": 6.48}, "site": "cell 6, site 111, an O that was chosen beside its cell's widest void", "charges": [{"charge": "0", "start": {"hydrogen_is": "H₂", "hydrogen": [{"nearest_O_Å": 2.351, "other_H_Å": 0.744, "Bader_charge_e": 0.01}, {"nearest_O_Å": 2.325, "other_H_Å": 0.744, "Bader_charge_e": -0.03}]}, "search": "33 relaxations at neighbouring places, 28 NEBs and 33 saddles", "hops": [{"hop": "H₂ moves to another place", "saddles_on_the_way": 1, "H_moves_Å": [2.77, 3.75], "film's_change": {"furthest_move": "O by 0.21 Å"}, "saddle": {"its_unstable_mode_moves_most": "H", "hydrogen": [{"nearest_O_Å": 1.86, "its_metals": "In at 2.36 Å (5 O)", "other_H_Å": 0.755, "Bader_charge_e": 0.04}, {"nearest_O_Å": 1.955, "its_metals": "Zn at 2.19 Å (4 O)", "other_H_Å": 0.755, "Bader_charge_e": -0.07}], "atoms_within_3.5_Å_of_the_moving_H_xyz": "H 0.00 0.00 0.00; H -0.13 -0.68 0.31; O -0.74 1.65 -0.75; Zn -1.63 1.08 0.99; In 1.34 1.31 -1.65; O 0.12 -2.45 0.82; In 1.91 -1.78 -0.15; O -0.99 -0.16 2.52; O 2.76 0.12 -0.45; O 1.08 -1.55 -2.11; O 1.56 2.53 0.36; Zn -0.20 3.43 -0.01; O -2.12 -2.19 -1.59; In 0.42 -1.93 2.82", "imaginary_wavenumber_cm⁻¹": 264}, "end": {"hydrogen_is": "H₂", "hydrogen": [{"nearest_O_Å": 1.917, "its_metals": "Zn at 2.23 Å (4 O)", "other_H_Å": 0.753, "Bader_charge_e": 0.04}, {"nearest_O_Å": 2.21, "its_metals": "Zn at 2.17 Å (4 O)", "other_H_Å": 0.753, "Bader_charge_e": -0.06}]}, "end_over_the_start_eV": {"r²SCAN": 0.33, "HSE06": 0.31, "DD-PBE0": 0.31, "HISS": 0.3, "HSE06, relaxed": 0.31}, "barrier_eV": {"r²SCAN": 0.49, "HSE06": 0.47, "DD-PBE0": 0.48, "HISS": 0.47, "HSE06, relaxed": 0.47}, "barrier's_range_across_methods": {"eV": 0.02, "percent_of_their_mean": 4}, "zero-point_change_eV": 0.03, "rates": {"100 °C": {"prefactor_THz": 0.68, "log10_of_the_rate_per_second": {"r²SCAN": 5.2, "HSE06": 5.5, "DD-PBE0": 5.4, "HISS": 5.4, "HSE06, relaxed": 5.4}, "range_in_decades": 0.3, "H's_rate_over_D's": 1.3}, "250 °C": {"prefactor_THz": 0.77, "log10_of_the_rate_per_second": {"r²SCAN": 7.1, "HSE06": 7.3, "DD-PBE0": 7.3, "HISS": 7.3, "HSE06, relaxed": 7.3}, "range_in_decades": 0.2, "H's_rate_over_D's": 1.3}, "400 °C": {"prefactor_THz": 0.8, "log10_of_the_rate_per_second": {"r²SCAN": 8.2, "HSE06": 8.4, "DD-PBE0": 8.3, "HISS": 8.4, "HSE06, relaxed": 8.4}, "range_in_decades": 0.2, "H's_rate_over_D's": 1.4}}}, {"hop": "from H₂ to one H on metal and a hydroxyl", "saddles_on_the_way": 1, "H_moves_Å": [1.57, 2.69], "film's_change": {"furthest_move": "O by 0.44 Å", "bonds_broken": "1 Zn–O"}, "saddle": {"its_unstable_mode_moves_most": "H", "hydrogen": [{"nearest_O_Å": 1.208, "next_O_Å": 2.38, "between_those_O_Å": 2.72, "nearest_O's_metals": "Zn at 1.95 Å (4 O), Zn at 2.02 Å (4 O), In at 2.26 Å (6 O)", "other_H_Å": 1.003, "Bader_charge_e": 0.4}, {"nearest_O_Å": 2.209, "its_metals": "Zn at 1.89 Å (4 O)", "other_H_Å": 1.003, "Bader_charge_e": -0.41}], "atoms_within_3.5_Å_of_the_moving_H_xyz": "H 0.00 0.00 0.00; H -0.48 -0.78 0.41; O 0.51 1.01 -0.42; Zn 0.39 1.79 1.37; O -1.63 -0.01 -1.74; Zn -2.33 -0.57 0.10; Zn -1.22 1.86 -1.02; O 1.79 -1.32 -1.36; In 2.64 0.30 -0.07; In 0.32 -0.40 -2.71; O 1.96 0.64 1.87; O -2.64 1.43 0.46; O -2.08 -1.78 1.78; O -0.52 1.29 2.98; In 0.89 -3.20 -1.05", "imaginary_wavenumber_cm⁻¹": 731}, "end": {"hydrogen_is": "one H on metal and a hydroxyl", "hydrogen": [{"nearest_O_Å": 0.968, "next_O_Å": 2.32, "between_those_O_Å": 2.75, "nearest_O's_metals": "In at 2.14 Å (6 O), In at 2.23 Å (6 O)", "other_H_Å": 1.731, "Bader_charge_e": 0.55}, {"nearest_O_Å": 2.217, "its_metals": "Zn at 1.59 Å (3 O), Zn at 1.71 Å (3 O)", "other_H_Å": 1.731, "Bader_charge_e": -0.42}]}, "end_over_the_start_eV": {"r²SCAN": 0.31, "HSE06": 0.14, "DD-PBE0": 0.14, "HISS": 0.08, "HSE06, relaxed": 0.13}, "barrier_eV": {"r²SCAN": 0.57, "HSE06": 0.53, "DD-PBE0": 0.54, "HISS": 0.63, "HSE06, relaxed": 0.52}, "barrier's_range_across_methods": {"eV": 0.11, "percent_of_their_mean": 20}, "zero-point_change_eV": -0.05, "rates": {"100 °C": {"prefactor_THz": 35.0, "log10_of_the_rate_per_second": {"r²SCAN": 5.8, "HSE06": 6.4, "DD-PBE0": 6.3, "HISS": 5.0, "HSE06, relaxed": 6.5}, "range_in_decades": 1.5, "H's_rate_over_D's": 2.5}, "250 °C": {"prefactor_THz": 18.0, "log10_of_the_rate_per_second": {"r²SCAN": 7.7, "HSE06": 8.2, "DD-PBE0": 8.1, "HISS": 7.2, "HSE06, relaxed": 8.2}, "range_in_decades": 1.1, "H's_rate_over_D's": 2.2}, "400 °C": {"prefactor_THz": 11.0, "log10_of_the_rate_per_second": {"r²SCAN": 8.8, "HSE06": 9.1, "DD-PBE0": 9.0, "HISS": 8.3, "HSE06, relaxed": 9.2}, "range_in_decades": 0.8, "H's_rate_over_D's": 2.0}}}, {"hop": "from H₂ to one H on metal and a hydroxyl", "saddles_on_the_way": 1, "H_moves_Å": [1.09, 0.47], "film's_change": {"furthest_move": "In by 0.67 Å", "move_over_0.5_Å": "1 In", "bonds_broken": "1 In–O"}, "saddle": {"its_unstable_mode_moves_most": "H", "hydrogen": [{"nearest_O_Å": 1.192, "next_O_Å": 2.51, "between_those_O_Å": 2.81, "nearest_O's_metals": "Zn at 1.96 Å (4 O), Zn at 2.03 Å (4 O), In at 2.28 Å (6 O)", "other_H_Å": 1.055, "Bader_charge_e": 0.41}, {"nearest_O_Å": 2.242, "its_metals": "In at 2.26 Å (5 O)", "other_H_Å": 1.055, "Bader_charge_e": -0.44}], "atoms_within_3.5_Å_of_the_moving_H_xyz": "H 0.00 0.00 0.00; H -0.10 -0.96 0.42; O 0.26 1.08 -0.43; Zn 0.19 2.00 1.29; O 1.66 -1.09 -1.53; In 2.45 0.52 -0.15; O -1.85 0.15 -1.75; O 1.78 0.91 1.79; Zn -1.42 2.03 -1.06; Zn -2.72 -0.30 -0.01; In 0.13 -0.18 -2.79; O -2.24 -1.41 1.60; In 0.71 -2.95 -1.21; In -0.53 -2.83 1.62; O -2.87 1.68 0.39; O -0.73 1.56 2.91", "imaginary_wavenumber_cm⁻¹": 894}, "end": {"hydrogen_is": "one H on metal and a hydroxyl", "hydrogen": [{"nearest_O_Å": 0.994, "next_O_Å": 2.42, "between_those_O_Å": 2.65, "nearest_O's_metals": "Zn at 1.97 Å (4 O), Zn at 2.05 Å (4 O), In at 2.35 Å (6 O)", "other_H_Å": 1.579, "Bader_charge_e": 0.55}, {"nearest_O_Å": 2.527, "its_metals": "In at 1.89 Å (5 O)", "other_H_Å": 1.579, "Bader_charge_e": -0.48}]}, "end_over_the_start_eV": {"r²SCAN": 0.5, "HSE06": 0.33, "DD-PBE0": 0.33, "HISS": 0.32}, "barrier_eV": {"r²SCAN": 0.65, "HSE06": 0.64, "DD-PBE0": 0.64, "HISS": 0.76, "HSE06, relaxed": 0.65}, "barrier's_range_across_methods": {"eV": 0.12, "percent_of_their_mean": 18}, "zero-point_change_eV": -0.08, "rates": {"100 °C": {"prefactor_THz": 310.0, "log10_of_the_rate_per_second": {"r²SCAN": 5.7, "HSE06": 5.9, "DD-PBE0": 5.8, "HISS": 4.3, "HSE06, relaxed": 5.7}, "range_in_decades": 1.6, "H's_rate_over_D's": 3.6}, "250 °C": {"prefactor_THz": 110.0, "log10_of_the_rate_per_second": {"r²SCAN": 7.8, "HSE06": 7.9, "DD-PBE0": 7.8, "HISS": 6.8, "HSE06, relaxed": 7.8}, "range_in_decades": 1.2, "H's_rate_over_D's": 2.8}, "400 °C": {"prefactor_THz": 64.0, "log10_of_the_rate_per_second": {"r²SCAN": 8.9, "HSE06": 9.0, "DD-PBE0": 9.0, "HISS": 8.1, "HSE06, relaxed": 9.0}, "range_in_decades": 0.9, "H's_rate_over_D's": 2.4}}, "notes": ["At the end, relaxing in HSE06 led to another structure, with a move of 0.7 Å, so that has no value."]}]}], "note_on_the_runs": "A run of rough relaxations has up to four, with the time of all and the steps of the longest.", "run_times": ["rough r²SCAN relaxations of a search, in our DFT code, 2 runs (170 atoms): 328 to 729 s each on 4 vCPUs (AMD EPYC).", "rough r²SCAN relaxations of a search, in our DFT code, 7 runs (170 atoms): 93 to 421 s each on 8 vCPUs (AMD EPYC).", "rough r²SCAN bands, with their saddles and descents, in our DFT code, 28 runs (170 atoms): 221 to 2,115 s each on 8 vCPUs (AMD EPYC, Intel Xeon).", "r²SCAN saddle search and single point, in our DFT code, 3 runs (170 atoms): 289 to 427 s each on 8 vCPUs (AMD EPYC).", "single points in HSE06, DD-PBE0, HISS, with the search for lower states, in our DFT code, 6 runs (170 atoms): 37 to 62 s each on one H200.", "HSE06 saddle search and single point, in our DFT code, 2 runs (170 atoms): 30 to 33 s each on one H200.", "r²SCAN relaxation and single point, in our DFT code, 3 runs (170 atoms): 204 to 385 s each on 8 vCPUs (AMD EPYC).", "HSE06 relaxation and single point, in our DFT code, 3 runs (170 atoms): 24 to 29 s each on one H200.", "the whole cell's rough r²SCAN force constants, by finite differences, in our DFT code, 4 runs (170 atoms): 187 to 210 s each on one H200.", "HSE06 saddle search and single point, in our DFT code (170 atoms): 35 s on one H100."]}